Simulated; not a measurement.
{"step": "H2* + I* → HI* + H*", "face": "Al₃Ta(110)", "method": "r²SCAN+rVV10 single points in two plane-wave PAW programs, our DFT code and VASP 6.6.1 (at 600 eV, mostly on its GW or hard potentials, with real-space projectors and from a rough start in RPBE), on a saddle and the minima on its two sides, as rev-vdW-DF2 made them from a learned potential's path. They share the slab of 84 atoms, the k-mesh and the smearing. Both values are without spin, so that they can be compared. rev-vdW-DF2 found no moment at the saddle, though r²SCAN may have a lower, magnetic state. The minima needn't be the lowest states of the reactants and products, and a star marks what is adsorbed. This tests the programs, and says nothing of the functional's own error.", "bonded": {"before": "I to 2 Al", "top": "H to 2 Al", "after": "H to 2 Al"}, "top_above_the_minimum_before_it_eV": {"our DFT code": 1.61, "VASP": 1.595, "difference": "0.015 eV, 0.9% of their mean size"}, "top_above_the_minimum_after_it_eV": {"our DFT code": 0.001, "VASP": 0.0, "difference": "0.001 eV, of values near zero"}, "run_times": ["r²SCAN+rVV10 single point on a slab in our DFT code, with a search for lower electronic states, 3 runs (87 atoms): 128 to 348 s each on 16 vCPUs (AMD EPYC, Intel Xeon)."]}